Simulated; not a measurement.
{"formula": "K5CuPoO2", "space_group": "P4/mmm", "property": "band gap", "method": {"name": "HSE06, without phonons or spin–orbit coupling, but for the values that name the coupling", "program": "dft", "known_error": "We have no test against measurement on compounds of Po or At, and in our tests on 56 of Tl, Pb or Bi, HSE06 without spin–orbit coupling missed the measured gap by 0.5 eV on average, and was usually too wide."}, "notes": ["The change that spin–orbit coupling makes to the gap is from HSE06 made self-consistent with it.", "In our tests on 16 gaps under 4 eV, HSE06 with the coupling was 0.2 eV narrower than measured on average, and it can be 1 eV narrower in an ionic crystal.", "The remaining notes are on the crystal's structure and ground state.", "Nearly all the compounds of Po from which the hull is built are copies of like elements' compounds, so a missing competing phase is likelier than usual."], "structure": {"cell": {"a": 5.38, "c": 8.927}, "sites": [["K", "1a", 0, 0, 0], ["K", "4i", 0, 0.5, 0.2714], ["Cu", "1b", 0, 0, 0.5], ["Po", "1c", 0.5, 0.5, 0], ["O", "2g", 0, 0, 0.3004]], "relaxed_in": "r²SCAN+rVV10", "starting_structure": "a guess, made by putting other elements into another crystal's structure, with its cell estimated from like compounds, by learned potentials and a fit to DFT's volumes"}, "values": {"band_gap_eV": 2.32, "gap_type": "indirect", "valence_top_at": "Z", "conduction_bottom_at": "Γ", "least_direct_gap_eV": 2.42, "least_direct_gap_at": "Γ", "band_gap_with_spin_orbit_eV": 1.94, "least_direct_gap_with_spin_orbit_eV": 2.01}, "ground_state": {"method": "r²SCAN+rVV10", "program": "dft", "energy_above_hull_meV_per_atom": 0, "band_gap_eV": 1.22, "band_gap_with_spin_orbit_eV": 1.15, "magnetic_order": "none"}, "run_times": {"this_property": ["HSE06 single point with band energies (9 atoms, 75 k-points, bands at 7 k-points): 22 s on 16 vCPUs (AMD EPYC).", "HSE06 single point (9 atoms, 18 k-points): 7 s on 16 vCPUs (Intel Xeon).", "HSE06+SOC single point (9 atoms, 18 k-points): 55 s on 16 vCPUs (AMD EPYC).", "Together these used 22 vCPU-minutes."]}}